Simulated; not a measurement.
{"formula": "Fe4P6ON12", "space_group": "I-43m", "property": "orbital make-up of the electronic states", "method": {"name": "r²SCAN, with Löwdin's projections of the states", "program": "our DFT code", "known_error": "In our tests on 61 crystals, our DFT code and VASP agreed within 0.05 eV on a centre and 1 point on a share nine times in ten, but another choice of orbitals often changes a share by 10 to 60% of itself, and typically moves a centre by 0.1 eV, or by 0.3 for an early metal's d and 0.7 for a metal's p."}, "notes": ["Our DFT code projects the states on free atoms' orbitals, made orthogonal by Löwdin's method, and our own script averages over energy, so counts and shares are approximate.", "A shell's centre is the mean energy of the middle 80% of its filled states, over all its element's atoms, and its marks are the means around their 10% and 90% points. Its count includes its share of the bonds, so a formally empty shell has one too.", "Energies are from the valence-band top, and states are counted down to −12 eV. A shell may have gaps between its marks, so its centre is a mean and needn't be a level. Weight in a distant band can pull a mark far out, and the centre too.", "The shares of the highest filled and the lowest empty state are means over any states that are degenerate with them. Those within 0.3 eV can differ, since a flatter band nearby can outweigh that state.", "The rest of the states lies in shells that aren't named, such as most elements' outer s, or in no orbital, as between the atoms. Most metals' empty p shells aren't projected on, so their neighbours' counts and shares take in part of that weight.", "The remaining notes are on the crystal's structure and ground state.", "r²SCAN can choose the wrong magnetic order, or give one to a crystal that really has none."], "caution": "Some of these results are doubtful; see the notes after them.", "structure": {"cell": {"a": 8.055}, "sites": [["Fe", "8c", 0.1458, 0.1458, 0.1458], ["P", "12d", 0.25, 0.5, 0], ["O", "2a", 0, 0, 0], ["N", "24g", 0.1381, 0.1381, 0.4028]], "relaxed_in": "r²SCAN", "starting_structure": "a guess, made by putting other elements into another crystal's structure, and relaxing or resizing it with learned potentials"}, "values": {"filled_shells": {"Fe 3d": {"electrons_per_atom": 6.3, "centre_eV": -3.13, "lower_mark_eV": -6.1, "upper_mark_eV": -0.4}, "P 3p": {"electrons_per_atom": 1.3, "centre_eV": -8.35, "lower_mark_eV": -10.7, "upper_mark_eV": -4.3}, "O 2p": {"electrons_per_atom": 5.2, "centre_eV": -5.95, "lower_mark_eV": -6.8, "upper_mark_eV": -3.0}, "N 2p": {"electrons_per_atom": 4.3, "centre_eV": -5.37, "lower_mark_eV": -9.5, "upper_mark_eV": -2.4}}, "shares_within_0.3_eV_of_the_valence_band_top_percent": {"Fe 3d": 92, "N 2p": 4, "P 3p": 1, "the rest": 2}, "shares_within_0.3_eV_of_the_conduction_band_bottom_percent": {"Fe 3d": 89, "N 2p": 4, "P 3p": 1, "O 2p": 1, "the rest": 5}, "shares_of_the_highest_filled_state_percent": {"Fe 3d": 92, "N 2p": 6, "P 3p": 1, "the rest": 2}, "shares_of_the_lowest_empty_state_percent": {"Fe 3d": 88, "N 2p": 3, "P 3p": 2, "O 2p": 1, "the rest": 6}}, "ground_state": {"method": "r²SCAN", "program": "our DFT code", "energy_above_hull_meV_per_atom": 0, "magnetic_order": "ferrimagnetic"}, "notes_on_the_results": {"notes": ["What a shell has below the lowest energy that is counted, as in the 2s bands of N, O and F, is left out, so its count can be short. That limit may run through a band here, so the marks and centres of P 3p may depend on it.", "The remaining notes are on the crystal's structure and ground state.", "Its opposed Fe moments are equal, as in an antiferromagnet, and it counts as ferrimagnetic only because the cell that was calculated lacks the symmetry that relates their sites in the structure that is given.", "A distortion to a lower symmetry strains the crystal by up to 0.2% and shifts atoms by up to 0.05 Å, which is averaged out in the structure that is given.", "Without a U, the gap in r²SCAN of a compound with moments on an open d shell can be several times too narrow."]}, "run_times": {"this_property": ["Our DFT code, r²SCAN single point with density of states (23 atoms, 5×5×5 k-mesh, 10×10×10 k-mesh for the density of states, spin-polarised): 4.5 min on 16 vCPUs (AMD EPYC)."]}}